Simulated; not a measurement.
{"material": "amorphous Ge₂₅Si₈Te₄₀.₉Se₂₆.₁", "family": "chalcogenide glasses", "design": {"Ge": 25, "As": 0, "Sb": 0, "Si": 8, "Ga": 0, "chalcogens": {"Te": 61, "Se": 39}}, "nominal_atomic_percent": {"Ge": 25, "Si": 8, "Te": 40.87, "Se": 26.13}, "method": "One small cell of this glass, which a learned potential quenched from the melt. r²SCAN-D3 in the DFT code relaxed the atoms without spin, in a cell whose volume the potential had set, and HSE06 was run on the result. A gap lies between a cell's highest filled and lowest empty levels at Γ. The gap without tail states leaves about four orbitals per hundred atoms out of each band. The formation energy is from the elements' crystals, with no correction. The quench is many orders of magnitude faster than any real melt's, and the glass has no hydrogen or pores, so a deposited film may be denser or lighter. This composition may crystallise or unmix when it is really melted. In tests r²SCAN-D3 lowered the potential's resting cells by 20 to 75 meV/atom, so the potential's structures are approximate.", "check_against_measurements": "None of these values has been checked against measurements.", "atoms_in_the_cell": {"Ge": 20, "Se": 21, "Si": 6, "Te": 33}, "shows_crystalline_order": false, "formation_energy_ev_per_atom": -0.078, "r2scan_gap_ev": 0.579, "r2scan_gap_without_tail_states_ev": 1.079, "hse06_gap_ev": 0.896, "hse06_gap_without_tail_states_ev": 1.452, "relaxation": {"converged": true, "steps": 15, "energy_change_ev": -1.717, "largest_force_left_ev_per_angstrom": 0.06}, "structure_from_the_learned_potential": {"cubic_cell_side_angstrom": 13.883, "positions_angstrom": {"Ge": [[3.046, 11.128, 12.569], [7.488, 0.632, 8.803], [13.335, 12.604, 5.795], [11.439, 10.6, 11.843], [13.588, 13.627, 12.53], [2.751, 11.72, 6.361], [12.93, 3.721, 10.569], [3.869, 8.481, 1.931], [13.255, 9.666, 13.53], [6.095, 2.915, 4.804], [6.734, 11.663, 7.5], [11.045, 9.175, 5.719], [11.591, 12.045, 1.771], [2.561, 1.597, 5.518], [8.559, 4.263, 3.023], [4.481, 8.444, 6.028], [1.767, 2.5, 1.878], [0.403, 7.813, 1.166], [9.065, 3.085, 10.453], [3.006, 8.379, 8.017]], "Se": [[2.822, 0.026, 7.281], [13.303, 2.0, 2.079], [8.982, 10.985, 11.903], [7.725, 9.711, 8.546], [10.126, 10.172, 1.452], [5.348, 10.542, 12.106], [12.473, 12.453, 10.697], [8.873, 9.946, 5.001], [10.182, 7.285, 6.914], [2.212, 10.59, 8.397], [0.179, 2.055, 5.723], [13.81, 11.677, 0.966], [5.767, 12.944, 9.275], [0.193, 5.711, 11.333], [1.67, 4.461, 3.29], [10.512, 13.55, 0.278], [9.901, 2.781, 1.896], [1.195, 11.367, 4.61], [7.099, 12.527, 0.942], [11.984, 4.676, 4.68], [3.816, 5.205, 10.03]], "Si": [[1.579, 5.239, 9.576], [13.674, 3.345, 3.892], [9.103, 11.745, 0.13], [5.748, 10.76, 0.459], [11.744, 6.289, 3.063], [8.257, 8.511, 6.664]], "Te": [[6.226, 0.314, 4.694], [2.754, 6.983, 0.138], [1.228, 9.515, 11.643], [10.901, 4.329, 9.061], [12.787, 8.454, 3.86], [6.46, 8.652, 1.638], [1.043, 2.803, 9.198], [1.011, 6.731, 7.619], [10.347, 7.061, 12.026], [6.687, 5.268, 12.893], [6.843, 3.138, 9.067], [5.162, 10.937, 5.385], [9.489, 0.513, 10.425], [12.717, 5.746, 0.797], [11.442, 8.674, 10.089], [4.061, 3.636, 6.259], [7.723, 7.102, 11.11], [11.29, 13.05, 4.111], [4.31, 7.707, 10.171], [12.255, 2.249, 12.542], [12.212, 10.745, 7.43], [8.915, 3.667, 13.077], [6.467, 6.781, 6.216], [2.884, 7.618, 4.185], [4.142, 0.975, 13.124], [3.356, 11.128, 1.393], [8.403, 13.569, 6.466], [9.303, 6.735, 2.61], [3.248, 0.732, 3.136], [2.43, 13.476, 11.428], [6.015, 4.005, 2.42], [8.437, 3.728, 5.599], [2.672, 3.252, 13.441]]}}, "structure_relaxed_by_dft": {"cubic_cell_side_angstrom": 13.883, "positions_angstrom": {"Ge": [[2.77, 10.995, 12.565], [7.518, 0.7, 8.718], [13.211, 12.799, 6.152], [11.652, 10.541, 11.686], [13.207, 13.622, 12.96], [2.649, 11.771, 6.447], [12.891, 3.723, 10.508], [3.844, 8.322, 1.877], [13.072, 9.483, 13.532], [6.069, 2.887, 4.862], [6.726, 11.734, 7.322], [10.855, 9.246, 5.774], [11.682, 11.908, 1.951], [2.546, 1.626, 5.502], [8.695, 3.993, 3.117], [4.369, 8.48, 5.904], [1.988, 2.786, 1.929], [0.292, 7.75, 1.318], [9.234, 3.082, 10.243], [3.095, 8.36, 8.045]], "Se": [[2.993, 0.071, 7.254], [13.568, 2.158, 2.06], [9.22, 10.929, 11.803], [7.331, 9.674, 8.316], [10.211, 10.059, 1.467], [5.091, 10.69, 11.879], [12.674, 12.523, 10.828], [8.726, 10.002, 4.838], [9.92, 7.362, 6.952], [2.433, 10.618, 8.534], [0.258, 2.187, 5.779], [13.823, 11.453, 0.975], [5.85, 12.924, 9.168], [0.138, 5.695, 11.37], [1.864, 4.619, 3.414], [10.572, 13.424, 0.396], [10.062, 2.668, 1.936], [1.009, 11.528, 4.817], [7.151, 12.337, 0.717], [12.113, 4.724, 4.79], [3.805, 5.187, 10.083]], "Si": [[1.581, 5.242, 9.643], [13.826, 3.482, 3.929], [9.228, 11.591, 0.065], [5.739, 10.607, 0.196], [11.616, 6.315, 3.174], [8.048, 8.536, 6.446]], "Te": [[6.012, 0.293, 4.391], [2.591, 6.962, 0.096], [0.989, 9.433, 11.512], [11.06, 4.321, 8.777], [12.618, 8.551, 3.957], [6.407, 8.371, 1.17], [1.158, 2.788, 9.35], [1.124, 6.708, 7.616], [10.814, 7.011, 12.112], [6.865, 5.222, 12.559], [6.832, 3.152, 9.092], [4.99, 10.998, 5.316], [9.691, 0.51, 10.077], [12.661, 5.641, 1.003], [11.617, 8.622, 9.936], [4.093, 3.528, 6.432], [8.145, 7.7, 12.25], [11.529, 13.226, 4.101], [4.343, 7.67, 10.229], [12.01, 2.346, 12.442], [11.764, 10.903, 7.494], [9.12, 3.608, 12.828], [6.355, 6.885, 5.607], [2.545, 8.029, 4.143], [4.105, 0.808, 13.256], [3.469, 11.065, 1.313], [8.239, 13.71, 6.261], [9.139, 6.558, 3.044], [3.244, 0.721, 3.12], [2.113, 13.436, 11.749], [6.095, 3.982, 2.518], [8.474, 3.381, 5.732], [3.079, 3.337, 13.515]]}}, "run_times": ["a learned potential's quench at 0.5 K/ps in LAMMPS, 4 melts to a run, 4 runs (399 to 401 atoms): 7,907 to 8,002 s each on 4 vCPUs (AMD EPYC).", "a learned potential's quench of 6 small cells in LAMMPS (80 atoms): 284 s on 4 vCPUs (AMD EPYC).", "r²SCAN-D3 relaxation, 6 runs (79 to 81 atoms): 139 to 500 s each on 16 vCPUs (AMD EPYC).", "r²SCAN-D3 single point, 6 runs (79 to 81 atoms): 10 to 16 s each on 16 vCPUs (AMD EPYC, Intel Xeon).", "HSE06 single point, 6 runs (79 to 81 atoms): 30 to 72 s each on 16 vCPUs (AMD EPYC, Intel Xeon)."]}